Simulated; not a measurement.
{"reaction": "AlH(C2H5)2 + AlH3 → AlH2(C2H5) + AlH2(C2H5)", "what": "Exchange of ligands in the gas: C2H5 on Al changes places with H on the Al of AlH3.", "about": "One reaction of two uncharged molecules in the gas. The first is a precursor for atomic layer or chemical vapour deposition, a fragment of one or the product of its earlier exchanges, and the other a co-reactant, etchant, by-product or radical that it may meet. Such reactions run where doses overlap, and are only analogues of those on a surface. The reaction was listed by rule, so the same pair may react faster in another way, and its molecules may never have been made. Each is taken as a monomer, though some, such as BH3 and many of Al's, dimerise. Formulas show which atoms are joined, and no multiple bonds.", "method": {"program": "PySCF 2.15.1, in Gaussian basis sets with density fitting. Elements beyond Kr have scalar-relativistic core potentials, and lighter ones no relativity.", "search": "The learned potential OrbMol-v2 searched each molecule's shapes, conformers and spins. It sought the path from random guesses with the bonds half made, and by drawing the free molecules together, and followed each saddle down on both sides. Isomers of one complex are taken to interconvert freely.", "structures": "The lowest few forms of each molecule and the lowest path's saddles were relaxed in ωB97X-D3(BJ), in def2-TZVP with def2-SVP on C and H. So were that path's intermediates, and the reactants' complex and the deepest one where the potential binds them by over 34 kJ/mol, in one whole spin. That functional also gave the harmonic vibrations (by finite differences), the dipoles, the Mayer bond orders and the Hirshfeld charges, whose free atoms are spherical, spin-restricted Hartree–Fock ones.", "energies": "Single points on those structures in def2-TZVPD, with no counterpoise correction. ωB97M-V is the main method, and each molecule has the spin that is lowest in it. Open shells are unrestricted, and so is a singlet saddle, pair's complex or molecule with a partly filled d shell, where ωB97X-D3(BJ) finds that lower. Those states were tested for stability only in that functional, from which the others start. The d⁰ molecules of Cr, Ru and Os were tested too, unless a doubt says otherwise, but are taken as open shells only where all four functionals prefer that by 8 kJ/mol or more, since exact exchange favours it. Other singlet molecules are restricted and untested. r²SCAN has no exact exchange, and usually puts barriers too low. Spin–orbit coupling is left out, but for the levels of free O, OH and halogen atoms, which are from separate first-order PBE0 runs in our DFT code.", "CCSD(T)": "On restricted Hartree–Fock orbitals with a frozen core, in def2-TZVPP, plus MP2's change on going to def2-QZVPP. It isn't extrapolated to a complete basis. Transition metals' outer s and p shells, and the d shells of Ga to Br and In to I, are correlated in these valence bases with no counterpoise correction, which overbinds their saddles and complexes (by up to 26 kJ/mol, or 39%, in a few tests in MP2).", "thermal_terms": "Ideal gases at 1 bar, of rigid rotors with unscaled harmonic vibrations, each in one conformer. The entropy of modes under about 100 cm⁻¹ is damped by Grimme's formula. All the methods share these terms.", "rates": "Transition-state theory from the free reactants over each saddle, with Eckart's tunnelling. That is in series with their meeting, as hard spheres 5 Å across, and with the products' parting, by detailed balance with such a meeting (or for a single product, with its falling apart at kT/h). They're forward rates, in the limit of high pressure, with any complex in a steady state. An error of 10 kJ/mol changes one eightfold at 300 °C. The shared entropies' error can be tenfold too, and isn't in the spread."}, "known_errors": ["Against measurements on small molecules, ωB97M-V missed three of our five marks. Its reaction enthalpies are off by 7 kJ/mol on average (8%) in 27 cases with no transition metal, which passed, and by 20 (24%) in 14 with one, which missed. Its 16 rates of abstraction are off threefold on average, which passed. Its 12 other rates are off twentyfold, and their changes between like cases by 106%, which missed. The worst are its only two of transition metals: Ti(NMe2)4 with NH3 is ten million times too slow, for no known reason, and Fe(CO)4 with H2, which changes spin, 20,000 times too fast. Its 20 activation energies are off by 7 kJ/mol (42%), which missed. In that order CCSD(T), which lacks that Ti case, is off by 6%, 16%, elevenfold, eightfold and 21%. Four more cases have no calculated rate. Nearly all the rates are of silanes and germanes, and none is of Mo, W, Ru, Rh or Ir, nor of an exchange between centres, a silylation, an addition to an oxo or a transfer of O.", "In 47 random cases with a rate, most of them small, a separate search from other random starts gave one over ten times higher in 1 (2%), by 300,000 times, and over ten times lower in 2.", "DFT refines only the potential's lowest saddle for a stage, unless that fails. "], "molecules": {"AlH(C2H5)2": {"spin": "singlet", "reacting_bonds": ["Al–C 1.96 Å, order 1.03"], "charges_e": ["Al +0.54"], "dipole_D": 0.71, "symmetry_number": 1}, "AlH3": {"spin": "singlet", "reacting_bonds": ["Al–H 1.59 Å, order 0.95"], "charges_e": ["Al +0.49"], "dipole_D": 0.0, "symmetry_number": 6}, "AlH2(C2H5)": {"spin": "singlet", "reacting_bonds": ["Al–H 1.59 Å, order 0.95", "Al–C 1.95 Å, order 1.03"], "charges_e": ["Al +0.51"], "dipole_D": 0.8, "symmetry_number": 1}}, "reaction_enthalpy_at_298_K_kJ_mol": {"ωB97M-V": 0.1, "PW6B95-D3(BJ)": -0.3, "PBE0-D3(BJ)": -0.3, "r²SCAN-D4": -0.3, "CCSD(T)": 0.7, "range": "1.0 kJ/mol, of values near zero", "signs": "too near zero to tell"}, "of_which_zero_point_kJ_mol": 1.5, "reaction_entropy_at_298_K_J_mol_K": 25.9, "ωB97M-V_reaction_free_energy_at_1_bar_kJ_mol": {"100 °C": -9.9, "200 °C": -13.0, "300 °C": -16.2, "400 °C": -19.5}, "paths": [{"whole_spin": "singlet", "tries": 88, "path": "The lowest found. A lower one may exist.", "stages": [{"no_barrier": "On the potential the free reactants can fall together into an intermediate with both the old and the new bonds with no barrier. ωB97X-D3(BJ) single points at 23 places on that approach, from +2 to -151 kJ/mol over those molecules in their lowest spins, show none over 4 kJ/mol, though one between two of them wouldn't show, and that functional and basis tend to bind more than ωB97M-V does."}, {"no_barrier": "On the potential the free products can fall together into an intermediate with both the old and the new bonds with no barrier. ωB97X-D3(BJ) single points at 18 places on that approach, from +2 to -152 kJ/mol over those molecules in their lowest spins, show none over 4 kJ/mol, though one between two of them wouldn't show, and that functional and basis tend to bind more than ωB97M-V does."}], "lowest_complexes_found": [{"what": "the reactants' complex", "enthalpy_over_the_free_reactants_at_298_K_kJ_mol": {"ωB97M-V": -142.8, "PW6B95-D3(BJ)": -155.2, "PBE0-D3(BJ)": -156.8, "r²SCAN-D4": -158.9, "range": "16.1 kJ/mol, 10% of their mean size", "signs": "agree"}, "entropy_at_298_K_J_mol_K": -164.3, "parting": ["Al–C 1.95 Å, order 1.05", "Al–H 1.72 Å, order 0.50"], "forming": ["Al–H 1.76 Å, order 0.44", "Al–C 3.86 Å, order 0.00"], "other_bonds_between_the_two": ["Al–Al 2.60 Å, order 0.35", "H–Al 1.72 Å, order 0.50"], "charge_on_the_first_reactants_atoms_e": 0.05}, {"what": "the products' complex", "enthalpy_over_the_free_reactants_at_298_K_kJ_mol": {"ωB97M-V": -142.3, "PW6B95-D3(BJ)": -154.6, "PBE0-D3(BJ)": -156.3, "r²SCAN-D4": -158.6, "range": "16.3 kJ/mol, 11% of their mean size", "signs": "agree"}, "entropy_at_298_K_J_mol_K": -167.1, "parting": ["Al–C 3.89 Å, order 0.00", "Al–H 3.57 Å, order 0.00"], "forming": ["Al–H 1.58 Å, order 0.96", "Al–C 1.95 Å, order 1.06"], "other_bonds_between_the_two": ["Al–Al 2.60 Å, order 0.35", "Al–H 1.74 Å, order 0.47", "H–Al 1.74 Å, order 0.47"], "charge_on_the_first_reactants_atoms_e": 0.01}, {"what": "an intermediate with both the old and the new bonds", "enthalpy_over_the_free_reactants_at_298_K_kJ_mol": {"ωB97M-V": -116.4, "PW6B95-D3(BJ)": -127.0, "PBE0-D3(BJ)": -130.1, "r²SCAN-D4": -131.8, "range": "15.4 kJ/mol, 12% of their mean size", "signs": "agree"}, "entropy_at_298_K_J_mol_K": -162.5, "parting": ["Al–C 2.15 Å, order 0.55", "Al–H 1.72 Å, order 0.48"], "forming": ["Al–H 1.74 Å, order 0.45", "Al–C 2.13 Å, order 0.58"], "other_bonds_between_the_two": ["Al–Al 2.56 Å, order 0.30"], "charge_on_the_first_reactants_atoms_e": 0.07}]}], "rates": {"no_saddle": "The methods enter only by the reaction's free energy, so their agreement says nothing of the rate's error.", "°C": [100, 200, 300, 400], "log10_rate_constant_cm3_per_molecule_and_s": {"hard spheres": [-9.4, -9.3, -9.3, -9.2]}, "ωB97M-V_log10_chance_per_collision": [0.0, 0.0, 0.0, 0.0], "ωB97M-V_limited_at_300_°C_by": "the reactants' meeting, so this is only a ceiling, and the need to line up can make the real rate far lower"}, "doubts": ["Some of these results are doubtful; see the notes after them."], "notes_on_the_results": {"doubts": ["At 100 °C and 1 bar a complex's free energy in ωB97M-V is 71 kJ/mol under both the free reactants' and the products'. So once collisions have cooled it the pair can be held there, and the products may come far more slowly than this rate, which counts only free reactants."]}, "run_times": ["search over shapes, conformers and spins, with the learned potential OrbMol-v2, 3 runs (4 to 16 atoms): 13 to 45 s each on 4 vCPUs (AMD EPYC, Intel Xeon).", "ωB97X-D3(BJ) relaxations and vibrations, and single points in four functionals, in PySCF, 3 runs (4 to 16 atoms): 15 to 481 s each on 4 vCPUs (AMD EPYC, Intel Xeon).", "search for a reaction's path, with the learned potential OrbMol-v2 (20 atoms): 646 s on 16 vCPUs (AMD EPYC).", "ωB97X-D3(BJ) single points along a path, in PySCF, 2 runs (20 atoms): 138 to 195 s each on 8 vCPUs (AMD EPYC).", "ωB97X-D3(BJ) relaxation of a complex, its vibrations, and single points in four functionals, in PySCF, 3 runs (20 atoms): 734 to 1,152 s each on 8 vCPUs (AMD EPYC).", "CCSD(T) in a triple-zeta basis, and MP2 in that and a quadruple-zeta one, in PySCF (16 atoms): 647 s on 16 vCPUs (AMD EPYC).", "CCSD(T) in a triple-zeta basis, and MP2 in that and a quadruple-zeta one, in PySCF, 2 runs (4 to 10 atoms): 7 to 125 s each on 4 vCPUs (AMD EPYC)."]}